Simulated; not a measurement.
{"formula": "LaMg5Sb4", "space_group": "P-3m1", "property": "orbital make-up of the electronic states", "method": {"name": "r²SCAN+rVV10, with Löwdin's projections of the states", "program": "our DFT code", "known_error": "In our tests on 61 crystals, our DFT code and VASP agreed within 0.05 eV on a centre and 1 point on a share nine times in ten, but another choice of orbitals often changes a share by 10 to 60% of itself, and typically moves a centre by 0.1 eV, or by 0.3 for an early metal's d and 0.7 for a metal's p."}, "notes": ["Our DFT code projects the states on free atoms' orbitals, made orthogonal by Löwdin's method, and our own script averages over energy, so counts and shares are approximate.", "A shell's centre is the mean energy of the middle 80% of its filled states, over all its element's atoms, and its marks are the means around their 10% and 90% points. Its count includes its share of the bonds, so a formally empty shell has one too.", "Energies are from the Fermi level, and states are counted down to −12 eV, or −17 for La 5d, Sb 5s and Sb 5p. A shell may have gaps between its marks, so its centre is a mean and needn't be a level. Weight in a distant band can pull a mark far out, and the centre too.", "Densities of states are of both spins, and are converged to about 5%, except beside narrow peaks and in dips. Those at the Fermi level are averaged over about 0.1 eV, so beside a steep edge they take in its tail.", "The rest of the states lies in shells that aren't named, such as most elements' outer s, or in no orbital, as between the atoms. Most metals' empty p shells aren't projected on, so their neighbours' counts and shares take in part of that weight.", "The d shell of La is wide enough to take in part of the neighbours' states, so its weight in the filled states and at the Fermi level can be too high.", "The f shell of La is empty in the free atom, so its count is mixed in from other states, and its weight in the filled states and at the Fermi level depends much on the projection.", "These states are calculated without spin–orbit coupling, which would split Sb 5p."], "values": {"filled_shells": {"La 5d": {"electrons_per_atom": 2.3, "centre_eV": -2.85, "lower_mark_eV": null, "upper_mark_eV": -0.2}, "La 4f": {"electrons_per_atom": 0.2, "centre_eV": -2.26, "lower_mark_eV": -4.9, "upper_mark_eV": -0.2}, "Sb 5s": {"electrons_per_atom": 1.7, "centre_eV": -10.28, "lower_mark_eV": -10.8, "upper_mark_eV": -8.1}, "Sb 5p": {"electrons_per_atom": 4.7, "centre_eV": -3.39, "lower_mark_eV": -5.2, "upper_mark_eV": -2.0}}, "states_at_the_fermi_level_per_eV_per_atom": 0.25, "mean_states_per_eV_per_atom_in_ranges_from_the_fermi_level": {"−1.5 to 0 eV": 0.073, "−0.3 to 0 eV": 0.17, "0 to 0.3 eV": 0.36, "0 to 1.5 eV": 1.19}, "shares_at_the_fermi_level_percent": {"La 5d": 44, "Sb 5p": 11, "La 4f": 6, "Sb 5s": 2, "the rest": 36}, "states_at_the_fermi_level_per_eV_per_atom_of_its_element": {"La 5d": 1.09, "La 4f": 0.15, "Sb 5s": 0.012, "Sb 5p": 0.07}}, "structure": {"cell": {"a": 4.624, "c": 14.812}, "sites": [["La", "1a", 0, 0, 0], ["Mg", "1b", 0, 0, 0.5], ["Mg", "2d", "1/3", "2/3", 0.1936], ["Mg", "2d", "1/3", "2/3", 0.6713], ["Sb", "2d", "1/3", "2/3", 0.3897], ["Sb", "2d", "1/3", "2/3", 0.8687]], "relaxed_in": "r²SCAN+rVV10", "starting_structure": "a guess, made by putting other elements into another crystal's structure, and relaxing or resizing it with learned potentials"}, "ground_state": {"method": "r²SCAN+rVV10", "program": "our DFT code", "energy_above_hull_meV_per_atom": 2, "magnetic_order": "none"}, "notes_on_the_results": {"notes": ["Part of La 5d lies far down, among the s bands, which pull its lower mark down to −7.8 eV, so that isn't given as a value.", "Within 1.5 eV of the Fermi level the density of states, per eV and atom and averaged over about 0.1 eV, is highest (3.13) at +1.25 eV. Unaveraged, it is under 0.002, as in a gap or a very light band, from about −1.19 to −0.79 eV."]}, "run_times": {"this_property": ["Our DFT code, r²SCAN+rVV10 single point with density of states (10 atoms, 243 k-points, 1,280-point k-mesh for the density of states): 18 s on 16 vCPUs (AMD EPYC)."]}}